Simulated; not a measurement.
{"material": "amorphous Si₁₆Ga₁₃Te₅₆.₁Se₁₄.₉", "family": "chalcogenide glasses", "design": {"Ge": 0, "As": 0, "Sb": 0, "Si": 16, "Ga": 13, "chalcogens": {"Te": 79, "Se": 21}}, "nominal_atomic_percent": {"Si": 16, "Ga": 13, "Te": 56.09, "Se": 14.91}, "method": "One small cell of this glass, which a learned potential quenched from the melt. r²SCAN-D3 in the DFT code relaxed the atoms without spin, in a cell whose volume the potential had set, and HSE06 was run on the result. A gap lies between a cell's highest filled and lowest empty levels at Γ. The gap without tail states leaves about four orbitals per hundred atoms out of each band. The formation energy is from the elements' crystals, with no correction. The quench is many orders of magnitude faster than any real melt's, and the glass has no hydrogen or pores, so a deposited film may be denser or lighter. This composition may crystallise or unmix when it is really melted. In tests r²SCAN-D3 lowered the potential's resting cells by 20 to 75 meV/atom, so the potential's structures are approximate.", "check_against_measurements": "None of these values has been checked against measurements.", "atoms_in_the_cell": {"Ga": 10, "Se": 12, "Si": 13, "Te": 45}, "shows_crystalline_order": false, "formation_energy_ev_per_atom": -0.129, "r2scan_gap_ev": 0.27, "r2scan_gap_without_tail_states_ev": 1.366, "hse06_gap_ev": 0.476, "hse06_gap_without_tail_states_ev": 1.804, "relaxation": {"converged": true, "steps": 30, "energy_change_ev": -3.234, "largest_force_left_ev_per_angstrom": 0.037}, "structure_from_the_learned_potential": {"cubic_cell_side_angstrom": 14.087, "positions_angstrom": {"Ga": [[5.138, 9.668, 12.116], [6.126, 13.305, 2.924], [11.459, 11.637, 5.733], [4.706, 9.618, 8.075], [5.988, 10.179, 3.793], [8.934, 9.812, 10.989], [5.204, 3.198, 13.912], [4.846, 1.72, 8.061], [11.873, 7.817, 12.314], [12.473, 4.877, 9.513]], "Se": [[9.595, 8.67, 13.099], [3.401, 11.093, 13.115], [12.624, 1.705, 7.72], [11.391, 9.598, 2.0], [11.573, 2.056, 4.144], [13.598, 12.734, 5.914], [9.387, 5.116, 11.879], [5.158, 5.626, 3.592], [13.931, 1.982, 1.567], [10.256, 12.504, 13.971], [12.887, 10.011, 12.721], [7.223, 4.354, 0.671]], "Si": [[11.019, 10.332, 13.961], [4.229, 11.297, 1.091], [7.236, 5.355, 2.7], [0.735, 2.296, 7.455], [7.019, 1.183, 10.746], [11.184, 4.163, 12.973], [13.67, 2.837, 3.708], [11.274, 13.088, 1.893], [11.785, 1.344, 1.964], [5.961, 4.455, 5.414], [12.771, 13.522, 7.843], [9.107, 3.589, 10.199], [3.587, 6.418, 13.408]], "Te": [[10.249, 4.418, 8.152], [4.192, 8.189, 10.165], [6.576, 3.493, 9.677], [7.271, 10.142, 7.737], [13.171, 11.466, 2.286], [5.704, 7.717, 13.818], [12.438, 6.014, 0.007], [9.725, 12.682, 3.878], [1.512, 1.942, 5.072], [3.391, 2.928, 1.699], [0.699, 4.698, 8.151], [3.943, 4.435, 11.946], [1.415, 7.819, 6.941], [6.198, 13.726, 8.949], [1.72, 7.865, 12.51], [10.32, 12.605, 8.002], [4.08, 7.932, 6.045], [11.143, 11.025, 10.19], [8.146, 0.8, 2.802], [0.914, 10.597, 8.993], [5.968, 0.793, 12.995], [11.684, 5.849, 5.316], [3.778, 13.67, 1.879], [6.791, 11.149, 1.369], [8.381, 4.316, 4.707], [8.23, 8.056, 9.236], [3.55, 9.652, 2.882], [13.839, 5.36, 3.747], [3.13, 11.656, 7.765], [0.957, 8.262, 1.077], [2.412, 1.267, 9.032], [7.034, 11.423, 11.674], [2.347, 5.649, 1.413], [11.817, 9.034, 5.815], [12.86, 3.129, 11.448], [5.359, 5.754, 7.486], [12.352, 7.479, 9.826], [9.543, 1.198, 10.879], [10.087, 2.574, 0.55], [8.584, 7.465, 2.35], [5.211, 2.059, 5.498], [7.845, 8.598, 4.737], [5.824, 12.293, 5.313], [14.003, 12.995, 10.012], [0.298, 9.114, 4.761]]}}, "structure_relaxed_by_dft": {"cubic_cell_side_angstrom": 14.087, "positions_angstrom": {"Ga": [[5.191, 10.101, 12.62], [6.605, 13.383, 3.286], [11.795, 11.522, 5.656], [4.949, 9.977, 8.118], [6.367, 10.178, 4.034], [8.808, 10.177, 11.011], [5.385, 3.583, 13.918], [4.483, 1.586, 8.185], [11.395, 7.661, 12.093], [11.558, 4.675, 9.393]], "Se": [[9.416, 8.936, 13.119], [3.488, 11.502, 13.631], [12.741, 1.655, 7.708], [11.734, 9.616, 1.775], [11.82, 1.771, 4.09], [13.834, 12.769, 5.63], [8.929, 4.531, 11.75], [5.168, 5.601, 3.671], [14.066, 1.906, 1.405], [10.61, 12.545, 13.762], [12.715, 9.777, 12.218], [7.353, 4.78, 0.604]], "Si": [[11.137, 10.308, 13.773], [4.474, 11.46, 1.57], [7.268, 5.458, 2.728], [0.612, 2.738, 7.256], [6.393, 0.806, 11.031], [10.883, 3.917, 12.839], [13.753, 2.829, 3.505], [11.594, 12.994, 1.7], [11.899, 1.258, 1.846], [6.007, 4.343, 5.434], [13.097, 13.496, 7.629], [8.72, 2.945, 10.073], [3.59, 6.713, 13.445]], "Te": [[9.66, 3.628, 7.893], [4.859, 8.647, 10.36], [6.18, 3.083, 9.791], [7.439, 10.615, 7.693], [13.584, 11.403, 1.902], [5.644, 8.005, 0.08], [11.867, 5.941, 13.95], [10.025, 12.2, 3.589], [1.658, 2.377, 5.003], [3.51, 3.23, 1.658], [13.698, 5.094, 7.651], [4.411, 4.958, 11.917], [1.917, 7.45, 6.433], [4.977, 13.463, 9.508], [1.706, 8.057, 12.471], [10.598, 12.744, 7.726], [4.698, 8.004, 6.224], [11.163, 11.073, 10.072], [8.753, 0.633, 3.832], [1.066, 10.379, 8.73], [5.508, 1.015, 13.38], [11.795, 5.189, 5.59], [4.071, 13.679, 2.775], [7.072, 11.315, 1.666], [8.342, 4.012, 4.498], [7.671, 8.071, 9.858], [3.975, 9.48, 3.122], [13.382, 5.343, 3.381], [3.073, 11.402, 7.078], [1.16, 8.382, 1.11], [2.297, 2.811, 9.074], [7.1, 11.798, 12.086], [1.981, 5.45, 0.968], [12.071, 8.969, 5.399], [12.389, 2.903, 11.132], [5.503, 5.678, 7.535], [11.073, 7.249, 9.568], [8.932, 0.579, 10.855], [10.01, 2.31, 0.545], [8.676, 7.53, 2.56], [5.372, 1.919, 5.748], [8.195, 8.608, 5.095], [6.051, 12.212, 5.746], [0.408, 12.909, 9.622], [0.683, 9.152, 4.585]]}}, "run_times": ["a learned potential's quench at 0.5 K/ps in LAMMPS, 4 melts to a run, 4 runs (399 to 401 atoms): 6,727 to 6,851 s each on 4 vCPUs (AMD EPYC).", "a learned potential's quench of 6 small cells in LAMMPS (80 atoms): 259 s on 4 vCPUs (AMD EPYC).", "r²SCAN-D3 relaxation, 6 runs (78 to 83 atoms): 226 to 518 s each on 16 vCPUs (AMD EPYC).", "r²SCAN-D3 single point, 6 runs (78 to 83 atoms): 16 to 31 s each on 16 vCPUs (AMD EPYC, Intel Xeon).", "HSE06 single point, 6 runs (78 to 83 atoms): 39 to 78 s each on 16 vCPUs (AMD EPYC, Intel Xeon)."]}